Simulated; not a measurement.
{"interface": "coincidence interface of Rh(111) with N-terminated WC-type TaN(0001)", "series": ["Clean interfaces of Rh(111) with liners and caps", "Clean interfaces of conductors with N-terminated WC-type TaN(0001)"], "method": "Plane-wave PAW r²SCAN in our DFT code, at 0 K, with a smooth cutoff centred on 510 eV. The cell is a superlattice of 187 atoms and 100 Å², with no vacuum. The wire, Rh, has its own lattice, and its partner is strained to fit. The atoms and the period were relaxed with 3×3 k-points in the plane and 0.25 eV of Gaussian smearing. The works are from single points with 4×4 k-points and 0.2 eV, extrapolated to no smearing, each with a search for lower electronic states, magnetic ones included. The superlattice's k-points are staggered along z on purpose, for which our DFT code can warn of an asymmetric mesh. A parted cell has 13 Å of vacuum and a dipole correction, and was shaken and relaxed, with the atoms at the superlattice's second interface held. No reconstruction of a bare face was searched for. r²SCAN+rVV10, PBEsol and RPBE are single points on those structures, scaled to their own volumes of Rh.", "search": "The learned potentials PET-MAD-XS and PET-MAD proposed forms of a slab, in two independent searches. They made 66 relaxations and 96 short anneals, over translations of one crystal and over the number of Rh atoms at the interface. DFT's low forms then had 12 anneals of 20 ps on another learned potential. The orientation and the partner's termination were chosen, and not searched. The interface was kept sharp, so mixing and reaction weren't tried. r²SCAN relaxed 15 of the forms. The lowest (on the finer mesh, where several were close), or a more symmetric one within 0.03 eV of it, was closed into the superlattice, whose second interface is as cut. That was relaxed again when shaken, and with the potential's likeliest vacancies and extra Rh atoms. Nothing there was over 0.05 eV lower.", "known_errors": "On the same structures of nine interfaces with small repeats and no magnetic metal, two of them with compound wires, VASP's r²SCAN (with rVV10 for one), on other k-points, gave works of separation within 0.05 J/m², and within 1.4%, of our DFT code's. In 12 interfaces with elemental wires that were drawn at random, and in five on SiO2, further anneals of twice the length, from another seed, found no form over 0.05 eV lower. No conductor's thickness was tested. A real liner is often amorphous, off its formula, oxidised or mixed with the wire, and a small cell has no widely spaced misfit dislocations.", "lab_check": "This sort missed its lab check, of works of adhesion. Differences between pairs were off by 1.35 J/m², or 143% of their measured size. Ours was the weakest of the one to three interfaces that we calculated for a pair. Those are at 0 K, and their bare faces can be far more reactive than real ones, while most measurements were made hot.", "works": {"about": "The work of adhesion parts the two materials, and leaves a perfect face of Rh. It's also the work of separation. The last work parts the wire itself, and leaves its 16 nearest atoms in the cell on the partner, in the nearest minimum.", "work_of_adhesion_J_m2": {"r²SCAN": 2.57, "r²SCAN+rVV10": 3.34, "PBEsol": 2.86, "RPBE": 1.61}, "work_of_parting_within_the_wire_J_m2": {"r²SCAN": 4.37, "r²SCAN+rVV10": 5.17, "PBEsol": 4.81, "RPBE": 3.53}, "weaker_cut_by_the_works_of_separation_and_of_parting": {"between the materials": ["r²SCAN", "r²SCAN+rVV10", "PBEsol", "RPBE"]}}, "r²SCAN": {"surface_cells_of_wire_and_partner": [16, 13], "angle_between_their_shortest_lattice_vectors_deg": 13.9, "wire_strain_percent": 0, "partner_principal_strains_percent": [1.5, 1.5], "wire_thickness_A": 12.8, "partner_thickness_A": 10.0, "wire_atoms_in_a_full_layer": 16, "wire_atoms_added_at_the_interface": 0, "wires_outer_layers": [{"atoms": 16, "spacing_from_the_partners_first_layer_A": 1.81}], "pairs_across_the_interface": {"Rh-N": {"shortest_A": 1.97, "within_2.56_A": {"pairs_per_nm2": 19.0, "mean_A": 2.11}}, "Rh-Ta": {"shortest_A": 2.96, "within_3.74_A": {"pairs_per_nm2": 33.0, "mean_A": 3.38}}}, "layers": {"the wire's first layer": {"Rh": {"atoms": 16, "bader_charge_e": 0.23, "range_of_heights_A": 0.16}}, "the partner's first layer": {"N": {"atoms": 13, "bader_charge_e": -1.4, "range_of_heights_A": 0.15}}, "the wire's middle": {"Rh": {"atoms": 32, "bader_charge_e": 0.0}}, "the partner's middle": {"N": {"atoms": 26, "bader_charge_e": -1.68}, "Ta": {"atoms": 13, "bader_charge_e": 1.71}}}, "work_functions_of_the_bare_faces_eV": {"wire": 5.14, "partner, as strained": 6.33}, "sum_of_the_sizes_of_the_atoms_moments_muB": {"joined": 0.0, "parted between the materials": 11.1, "parted within the wire": 10.2}, "with_more_or_fewer_of_the_wires_atoms": {"about": "These are on the relaxations' mesh, with atoms taken from or given to bulk Rh. The search's slabs have only about 8 Å of the wire, with a free face, and could slide and rebuild. The defects began in the wire's first two layers, and were relaxed with the period and the second interface held, so the two can differ.", "lowest_formation_energy_found_in_the_superlattice_eV": {"vacancy": 0.28, "extra atom": 4.66}, "lowest_slab_found_by_atoms_added_eV": {"-3": 1.01, "-2": 0.58, "-1": 0.09, "0": 0.0, "+1": 4.23}}}, "structure": {"about": "The superlattice's repeat, relaxed in r²SCAN, in Å. The interface is at z = 11.36, with the wire below it, and x is the wire's [-101].", "cell": [[10.749, 0.0, 0.0], [-5.375, 9.309, 0.0], [-5.375, 3.103, 22.718]], "atoms": ["Rh -3.604 8.404 1.657", "Rh 4.439 8.429 1.657", "Rh 5.771 6.072 1.657", "Rh 3.118 1.444 1.675", "Rh 1.731 8.420 1.675", "Rh 7.132 3.731 1.675", "Rh -0.954 8.400 1.686", "Rh 4.443 3.779 1.686", "Rh 8.492 1.416 1.686", "Rh 0.443 1.428 1.691", "Rh -2.294 6.055 1.691", "Rh 3.082 6.112 1.691", "Rh 5.785 1.429 1.694", "Rh -0.921 3.743 1.704", "Rh 1.759 3.773 1.704", "Rh 0.393 6.079 1.704", "Rh -4.964 7.635 3.857", "Rh -2.280 7.642 3.864", "Rh 4.450 5.306 3.864", "Rh -0.938 0.647 3.864", "Rh 4.442 0.658 3.866", "Rh 7.124 0.651 3.866", "Rh 5.789 2.977 3.866", "Rh 1.755 0.647 3.871", "Rh 3.103 7.639 3.871", "Rh -3.627 5.310 3.871", "Rh 0.410 7.643 3.876", "Rh 3.105 2.977 3.876", "Rh -2.283 2.976 3.876", "Rh 0.413 2.973 3.884", "Rh -0.940 5.309 3.884", "Rh 1.759 5.313 3.884", "Rh 4.435 6.865 6.052", "Rh -3.623 6.851 6.052", "Rh -4.956 9.189 6.052", "Rh -0.931 6.857 6.063", "Rh 0.410 4.532 6.063", "Rh 3.095 4.530 6.063", "Rh -0.933 2.207 6.063", "Rh -2.266 9.182 6.070", "Rh 1.764 2.204 6.070", "Rh 1.749 6.868 6.070", "Rh 3.096 9.198 6.070", "Rh 5.776 4.524 6.070", "Rh -2.282 4.523 6.070", "Rh 0.414 9.190 6.090", "Rh 4.443 2.200 6.090", "Rh 7.124 2.205 6.090", "Rh 5.789 6.083 8.236", "Rh 4.439 8.407 8.236", "Rh -3.622 8.415 8.236", "Rh 3.122 6.054 8.241", "Rh -2.264 6.119 8.241", "Rh 0.373 1.422 8.241", "Rh 0.450 6.095 8.253", "Rh 1.745 3.716 8.253", "Rh -0.963 3.784 8.253", "Rh 5.785 1.429 8.268", "Rh -0.906 8.427 8.276", "Rh 4.442 3.724 8.276", "Rh 8.445 1.444 8.276", "Rh 3.086 1.413 8.279", "Rh 1.773 8.408 8.279", "Rh 7.121 3.774 8.279", "Rh -4.964 7.635 10.382", "Rh 1.816 5.199 10.407", "Rh -0.870 5.415 10.407", "Rh 0.285 2.981 10.407", "Rh 4.498 5.255 10.421", "Rh -6.381 9.939 10.421", "Rh -2.260 7.710 10.421", "Rh 3.140 7.551 10.430", "Rh -3.569 5.385 10.430", "Rh -3.714 9.968 10.430", "Rh -0.955 9.996 10.490", "Rh 1.736 9.926 10.490", "Rh 5.826 2.982 10.490", "Rh 0.506 7.598 10.547", "Rh 3.018 2.916 10.547", "Rh -2.292 3.081 10.547", "N 0.823 9.054 12.196", "N 4.121 1.913 12.196", "N 7.037 2.628 12.196", "N -0.827 3.279 12.217", "N -0.056 6.230 12.217", "N 2.114 4.086 12.217", "N -2.101 8.307 12.301", "N -6.978 9.779 12.301", "N 4.935 4.819 12.301", "N -2.950 5.478 12.313", "N -4.104 10.458 12.313", "N 2.910 6.968 12.313", "N -4.964 7.635 12.348", "Ta 0.410 4.532 13.391", "Ta -0.824 9.542 13.413", "Ta 2.063 10.267 13.413", "Ta 5.367 3.095 13.413", "Ta -2.478 3.797 13.430", "Ta 1.218 7.400 13.430", "Ta 2.491 2.398 13.430", "Ta -1.653 6.654 13.441", "Ta -5.770 10.992 13.441", "Ta 3.281 5.258 13.441", "Ta -6.625 8.131 13.451", "Ta -4.564 5.948 13.451", "Ta -3.704 8.825 13.451", "N 0.816 9.071 14.903", "N -1.236 11.220 14.903", "N -3.724 2.613 14.903", "N -0.820 3.338 14.912", "N -0.008 6.194 14.912", "N 2.060 4.063 14.912", "N -2.059 8.351 14.927", "N -7.037 9.792 14.927", "N 4.953 4.761 14.927", "N -2.897 5.464 14.932", "N -4.118 10.510 14.932", "N 2.872 6.930 14.932", "N -4.964 7.635 14.942", "Ta 0.410 4.532 16.325", "Ta -2.482 3.809 16.326", "Ta 1.231 7.398 16.326", "Ta 2.483 2.388 16.326", "Ta -1.656 6.672 16.327", "Ta -0.827 9.546 16.327", "Ta -5.785 10.981 16.327", "Ta 2.062 10.262 16.327", "Ta 3.297 5.251 16.327", "Ta 5.372 3.097 16.327", "Ta -6.623 8.118 16.329", "Ta -4.553 5.957 16.329", "Ta -3.716 8.830 16.329", "N -4.964 7.635 17.716", "N -2.899 5.466 17.722", "N -4.118 10.508 17.722", "N 2.874 6.931 17.722", "N -2.060 8.348 17.728", "N -7.034 9.793 17.728", "N 4.951 4.763 17.728", "N -0.820 3.338 17.740", "N -0.008 6.194 17.740", "N 2.059 4.063 17.740", "N 0.817 9.070 17.751", "N -1.237 11.219 17.751", "N -3.724 2.615 17.751", "Ta -6.622 8.130 19.209", "Ta -4.564 5.951 19.209", "Ta -3.706 8.823 19.209", "Ta -1.654 6.655 19.212", "Ta -5.771 10.991 19.212", "Ta 3.282 5.258 19.212", "Ta -2.479 3.802 19.221", "Ta 1.223 7.398 19.221", "Ta -2.888 11.704 19.221", "Ta -0.821 9.541 19.242", "Ta -8.687 10.270 19.242", "Ta 5.364 3.093 19.242", "Ta 0.410 4.532 19.253", "N -4.964 7.635 20.312", "N -2.947 5.473 20.343", "N -4.101 10.463 20.343", "N 2.905 6.968 20.343", "N -2.087 8.300 20.350", "N -6.979 9.793 20.350", "N -5.826 4.811 20.350", "N -0.821 3.292 20.441", "N -0.047 6.218 20.441", "N 2.099 4.085 20.441", "N 0.832 9.041 20.450", "N -1.270 11.221 20.450", "N -9.081 11.952 20.450", "Rh -7.671 12.317 22.110", "Rh -2.291 12.259 22.110", "Rh 0.444 7.637 22.110", "Rh -10.265 12.283 22.182", "Rh -9.038 9.901 22.182", "Rh -0.965 10.030 22.182", "Rh -5.089 12.293 22.228", "Rh -0.868 5.414 22.228", "Rh 1.814 5.198 22.228", "Rh -7.641 7.527 22.234", "Rh -3.533 5.370 22.234", "Rh -3.719 10.006 22.234", "Rh -6.220 5.251 22.236", "Rh -6.401 9.914 22.236", "Rh -2.272 7.739 22.236", "Rh -4.964 7.635 22.280"]}, "run_times": ["search for the interface's forms with the learned potentials PET-MAD-XS and PET-MAD, 2 runs (155 atoms): 874 to 930 s each on 16 vCPUs (AMD EPYC, Intel Xeon).", "r²SCAN relaxation of a bulk crystal, in our DFT code, 2 runs (2 to 4 atoms): 9 to 16 s each on 8 vCPUs (AMD EPYC).", "r²SCAN relaxation, in our DFT code, 9 runs (152 to 156 atoms): 181 to 2,582 s each on 16 vCPUs (AMD EPYC).", "anneals by molecular dynamics, and relaxations with a learned potential, and not DFT, 3 runs (153 to 155 atoms): 401 to 477 s each on one shared H100.", "r²SCAN relaxation, in our DFT code, 3 runs (153 to 188 atoms): 21 to 26 s each on one H100.", "r²SCAN relaxation, in our DFT code, 13 runs (153 to 188 atoms): 13 to 65 s each on one H200.", "r²SCAN single point, in our DFT code, 7 runs (154 to 187 atoms): 11 to 282 s each on one H200.", "r²SCAN single point, in our DFT code, 4 runs (154 to 187 atoms): 10 to 241 s each on one H100.", "search for the second interface's translation with the learned potential PET-MAD (187 atoms): 50 s on 8 vCPUs (Intel Xeon).", "search for vacancies and extra atoms with the learned potential PET-MAD (187 atoms): 282 s on 16 vCPUs (AMD EPYC).", "r²SCAN+rVV10 relaxation of a bulk crystal, in our DFT code (4 atoms): 14 s on 8 vCPUs (AMD EPYC).", "r²SCAN+rVV10 single point, in our DFT code, 2 runs (187 atoms): 96 to 266 s each on one H200.", "PBEsol relaxation of a bulk crystal, in our DFT code (4 atoms): 13 s on 8 vCPUs (AMD EPYC).", "PBEsol single point, in our DFT code, 2 runs (187 atoms): 39 to 52 s each on one H200.", "RPBE relaxation of a bulk crystal, in our DFT code (4 atoms): 10 s on 8 vCPUs (AMD EPYC).", "RPBE single point, in our DFT code, 2 runs (187 atoms): 44 to 46 s each on one H200.", "PBEsol single point, in our DFT code (187 atoms): 45 s on one H100.", "r²SCAN+rVV10 single point, in our DFT code (187 atoms): 233 s on one H100.", "RPBE single point, in our DFT code (187 atoms): 57 s on one H100."]}